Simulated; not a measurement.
{"reaction": "Mo(CH2CHCH2)Cp(CO)2 + Al(CH3)3 → Mo(CH3)Cp(CO)2 + Al(CH2CHCH2)(CH3)2", "what": "Exchange of ligands in the gas: CH2CHCH2 on Mo changes places with CH3 on the Al of Al(CH3)3.", "abbreviations": {"Cp": "cyclopentadienyl, C5H5", "CH2CHCH2": "allyl"}, "about": "One reaction of two uncharged molecules in the gas. The first is a precursor for atomic layer or chemical vapour deposition, a fragment of one or the product of its earlier exchanges, and the other a co-reactant, etchant, by-product or radical that it may meet. Such reactions run where doses overlap, and are only analogues of those on a surface. The reaction was listed by rule, so the same pair may react faster in another way, and its molecules may never have been made. Each is taken as a monomer, though some, such as BH3 and many of Al's, dimerise. Formulas show which atoms are joined, and no multiple bonds.", "method": {"program": "PySCF 2.15.1, in Gaussian basis sets with density fitting. Elements beyond Kr have scalar-relativistic core potentials, and lighter ones no relativity.", "search": "The learned potential OrbMol-v2 searched each molecule's shapes, conformers and spins. It sought the path from random guesses with the bonds half made, and by drawing the free molecules together, and followed each saddle down on both sides. Isomers of one complex are taken to interconvert freely.", "structures": "The lowest few forms of each molecule and the lowest path's saddles were relaxed in ωB97X-D3(BJ), in def2-TZVP with def2-SVP on C and H. So were that path's intermediates, and the reactants' complex and the deepest one where the potential binds them by over 34 kJ/mol, in one whole spin. That functional also gave the harmonic vibrations (by finite differences), the dipoles, the Mayer bond orders and the Hirshfeld charges, whose free atoms are spherical, spin-restricted Hartree–Fock ones.", "energies": "Single points on those structures in def2-TZVPD, with no counterpoise correction. ωB97M-V is the main method, and each molecule has the spin that is lowest in it. Open shells are unrestricted, and so is a singlet saddle, pair's complex or molecule with a partly filled d shell, where ωB97X-D3(BJ) finds that lower. Those states were tested for stability only in that functional, from which the others start. The d⁰ molecules of Cr, Ru and Os were tested too, unless a doubt says otherwise, but are taken as open shells only where all four functionals prefer that by 8 kJ/mol or more, since exact exchange favours it. Other singlet molecules are restricted and untested. r²SCAN has no exact exchange, and usually puts barriers too low. Spin–orbit coupling is left out, but for the levels of free O, OH and halogen atoms, which are from separate first-order PBE0 runs in our DFT code.", "thermal_terms": "Ideal gases at 1 bar, of rigid rotors with unscaled harmonic vibrations, each in one conformer. The entropy of modes under about 100 cm⁻¹ is damped by Grimme's formula. All the methods share these terms."}, "known_errors": ["Against measurements on small molecules, ωB97M-V missed three of our five marks. Its reaction enthalpies are off by 7 kJ/mol on average (8%) in 27 cases with no transition metal, which passed, and by 20 (24%) in 14 with one, which missed. Its 16 rates of abstraction are off threefold on average, which passed. Its 12 other rates are off twentyfold, and their changes between like cases by 106%, which missed. The worst are its only two of transition metals: Ti(NMe2)4 with NH3 is ten million times too slow, for no known reason, and Fe(CO)4 with H2, which changes spin, 20,000 times too fast. Its 20 activation energies are off by 7 kJ/mol (42%), which missed. In that order CCSD(T), which lacks that Ti case, is off by 6%, 16%, elevenfold, eightfold and 21%. Four more cases have no calculated rate. Nearly all the rates are of silanes and germanes, and none is of Mo, W, Ru, Rh or Ir, nor of an exchange between centres, a silylation, an addition to an oxo or a transfer of O.", "In 47 random cases with a rate, most of them small, a separate search from other random starts gave one over ten times higher in 1 (2%), by 300,000 times, and over ten times lower in 2.", "DFT refines only the potential's lowest saddle for a stage, unless that fails. "], "molecules": {"Mo(CH2CHCH2)Cp(CO)2": {"spin": "singlet", "reacting_bonds": ["Mo–C 2.20 Å, order 0.59; summed over that group's 3 donor atoms, 1.98"], "charges_e": ["Mo +0.38"], "dipole_D": 3.95, "symmetry_number": 1}, "Al(CH3)3": {"spin": "singlet", "reacting_bonds": ["Al–C 1.96 Å, order 1.05"], "dipole_D": 0.01, "symmetry_number": 6}, "Mo(CH3)Cp(CO)2": {"spin": "singlet", "other_spins_over_it_kJ_mol": {"triplet": {"ωB97M-V": 23.4, "PW6B95-D3(BJ)": 34.5, "PBE0-D3(BJ)": 27.1, "r²SCAN-D4": 25.2}}, "reacting_bonds": ["Mo–C 2.07 Å, order 1.06"], "charges_e": ["Mo +0.39"], "dipole_D": 3.72, "symmetry_number": 1}, "Al(CH2CHCH2)(CH3)2": {"spin": "singlet", "reacting_bonds": ["Al–C 2.00 Å, order 0.89; summed over that group's 3 donor atoms, 1.48"], "charges_e": ["Al +0.49"], "dipole_D": 0.7, "symmetry_number": 1}}, "reaction_enthalpy_at_298_K_kJ_mol": {"ωB97M-V": 151.2, "PW6B95-D3(BJ)": 152.6, "PBE0-D3(BJ)": 158.2, "r²SCAN-D4": 150.8, "range": "7.4 kJ/mol, 5% of their mean size", "signs": "agree"}, "of_which_zero_point_kJ_mol": -3.0, "reaction_entropy_at_298_K_J_mol_K": 23.7, "ωB97M-V_reaction_free_energy_at_1_bar_kJ_mol": {"100 °C": 141.8, "200 °C": 138.5, "300 °C": 135.0, "400 °C": 131.3}, "paths": [{"whole_spin": "singlet", "tries": 168, "path": "The lowest found, which DFT didn't confirm whole, so it has no rate. A lower one may exist.", "stages": [{"no_saddle_in_DFT": "The potential has one between the reactants' complex and an intermediate with both the old and the new bonds. DFT converged one from it, but its descents didn't reach those minima.", "electronic_energy_of_the_potentials_saddle_over_the_free_reactants_kJ_mol": {"ωB97M-V": 114.9, "PW6B95-D3(BJ)": 110.8, "PBE0-D3(BJ)": 124.0, "r²SCAN-D4": 119.3, "range": "13.2 kJ/mol, 11% of their mean size", "signs": "agree"}}, {"no_saddle_in_DFT": "On the potential the free products can fall together into an intermediate with both the old and the new bonds with no barrier. ωB97X-D3(BJ) single points at 24 places on that approach, from +14 to -87 kJ/mol over those molecules in their lowest spins, rise by 17 kJ/mol, so there may be a barrier of up to about that, but a search from their top found no saddle of this reaction."}], "lowest_complexes_found": [{"what": "an intermediate with both the old and the new bonds", "enthalpy_over_the_free_reactants_at_298_K_kJ_mol": {"ωB97M-V": 58.7, "PW6B95-D3(BJ)": 55.6, "PBE0-D3(BJ)": 65.1, "r²SCAN-D4": 68.2, "range": "12.6 kJ/mol, 20% of their mean size", "signs": "agree"}, "entropy_at_298_K_J_mol_K": -195.5, "parting": ["Mo–C 2.39 Å, order 0.61", "Al–C 2.21 Å, order 0.41"], "forming": ["Mo–C 2.33 Å, order 0.78", "Al–C 2.19 Å, order 0.44; summed over that group's 3 donor atoms, 0.67"], "other_bonds_between_the_two": ["Mo–Al 2.68 Å, order 0.29"], "charge_on_the_first_reactants_atoms_e": 0.18}]}], "run_times": ["search over shapes, conformers and spins, with the learned potential OrbMol-v2, 4 runs (13 to 23 atoms): 26 to 249 s each on 4 vCPUs (AMD EPYC).", "ωB97X-D3(BJ) relaxations and vibrations, and single points in four functionals, in PySCF, 3 runs (17 to 23 atoms): 401 to 8,187 s each on 8 vCPUs (AMD EPYC, Intel Xeon).", "ωB97X-D3(BJ) relaxations and vibrations, and single points in four functionals, in PySCF (13 atoms): 320 s on 4 vCPUs (AMD EPYC).", "search for a reaction's path, with the learned potential OrbMol-v2, 2 runs (36 atoms): 2,855 to 2,886 s each on 16 vCPUs (AMD EPYC).", "a saddle search in PySCF, with no result as it passed its time limit: 60,004 s on 16 vCPUs (Intel Xeon).", "ωB97X-D3(BJ) saddle search and vibrations, and single points in four functionals, in PySCF (36 atoms): 47,071 s on 32 vCPUs (AMD EPYC).", "ωB97X-D3(BJ) single points along a path, and a saddle search from its top, in PySCF (36 atoms): 33,253 s on 16 vCPUs (Intel Xeon).", "ωB97X-D3(BJ) relaxation of a complex, its vibrations, and single points in four functionals, in PySCF, 2 runs (36 atoms): 10,657 to 13,329 s each on 16 vCPUs (AMD EPYC)."]}